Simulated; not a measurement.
{"formula": "TiAt2", "space_group": "P-3m1", "property": "magnetic ground state among collinear orders", "method": {"name": "r²SCAN+rVV10", "program": "dft", "known_error": "On insulators without a U in our tests, it told rightly whether a magnet has a net moment or is an antiferromagnet in 124 of 135, missed measured ordered moments by 0.4 μB on average, and gave an order to 9 of 22 that really have none."}, "notes": ["The moments are spins alone, and a site's is that within a sphere whose radius is about 0.4 of its atom's shortest bond.", "The values with spin–orbit coupling rest on a further run, with no atom moved and the spins started along c. All the others leave it out.", "Nearly all the compounds of At from which the hull is built are copies of like elements' compounds, so a missing competing phase is likelier than usual.", "Spin–orbit coupling, left out unless a result names it, is strong in At. In our r²SCAN tests it raised four astatides' formation energies by 0.2 eV per At atom, lowered KAtF₄'s by as much, and narrowed the astatides' gaps by up to 0.9 eV.", "Without a U, the gap in r²SCAN+rVV10 of a compound with moments on an open d shell can be several times too narrow."], "caution": "Some of these results are doubtful; see the notes after them.", "values": {"magnetic_order": "antiferromagnetic", "kind_of_order_is_decided_in_this_method": true, "net_moment_μB_per_formula_unit": 0.0, "site_moments_μB": {"Ti": [1.65, -1.65]}, "with_spin_orbit": {"sizes_of_spin_moments_μB": {"Ti": 1.65}}, "without_it_on_the_same_k_points": {"sizes_of_spin_moments_μB": {"Ti": 1.65}}, "list_of_orders": [{"order": "the ground state's order (spins opposed in 2/3 of the Ti–Ti pairs at 4.26 Å, none at 6.95 Å and 2/3 at 7.39 Å)", "energy_meV_per_magnetic_atom": -13.7}, {"order": "spins opposed in 2/3 of the Ti–Ti pairs at 4.26 Å, all at 6.95 Å and 1/3 at 7.39 Å", "energy_meV_per_magnetic_atom": -12.3}, {"order": "spins opposed in 2/3 of the Ti–Ti pairs at 4.26 Å, none at 6.95 Å and 1/3 at 7.39 Å", "energy_meV_per_magnetic_atom": -12.0}, {"order": "parallel spins", "energy_meV_per_magnetic_atom": 0}]}, "structure": {"cell": {"a": 4.233, "c": 6.988}, "sites": [["Ti", "1a", 0, 0, 0], ["At", "2d", "1/3", "2/3", 0.2485]], "relaxed_in": "r²SCAN+rVV10", "starting_structure": "a guess, made by putting other elements into another crystal's structure, with its cell estimated from like compounds, by learned potentials and a fit to DFT's volumes"}, "ground_state": {"method": "r²SCAN+rVV10", "program": "dft", "energy_above_hull_meV_per_atom": 0}, "notes_on_the_results": {"notes": ["By their coarse meshes of k-points, the list's energies can be several meV off.", "One compound that might be among its lowest competing phases, Ti₇At₁₆ (structure by analogy, space group Pnnm, with 46 atoms in its primitive cell), went uncalculated, so the energy above the hull may be too low.", "Spins are opposed in 2/3 of the Ti–Ti pairs at 4.23 Å. The spins form alternating (100) layers, 3.7 Å apart.", "This is the lowest state found from 11 collinear starts. The list's distances and energies, per Ti, are from rougher runs with fewer k-points, on the structure relaxed from parallel spins. With the two compared states relaxed and with the full k-points, this state lies 15.8 meV per Ti below parallel spins. The list leaves out further states, from +0.5 up.", "By our own fit to the orders' energies, the Ti–Ti pairs at 4.26 Å favour opposed spins, yet this order has 1/3 of them parallel. So a non-collinear order, which this search leaves out, may be lower.", "In its magnetic order, a distortion strains the crystal by up to 0.2%, which is averaged out in the structure that is given."]}}